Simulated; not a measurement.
{"material": "Cmcm DyCl₃(001) on Pnnm OsSb₂(010)", "family": "junctions of semiconductors and insulators", "design": {"substrate": "OsSb2", "film": "DyCl3", "fit": 1}, "method": "One abrupt interface between two stoichiometric slabs in vacuum, at 0 K, with the film strained to the substrate. Indices are on the axes of each space group's standard setting. Each crystal was relaxed beforehand in r²SCAN+rVV10 in VASP. The learned potential PET-MAD ranked its faces and endings, and with D3 chose the arrangement, and but for magnetic metals and some other magnets set the film's thinning and inner displacements and each slab's far face, which DFT holds as they are. r²SCAN+rVV10 in our DFT code (PAW, 480 eV, dipole correction) relaxed up to 6 Å on each side of the interface, and the same atoms of each slab alone, for up to three pairs of endings. The values are those of the pair with the highest work of separation less the cost of its two cuts, which is the potential's less what the bare slabs gain in DFT. Band edges are those of the unstrained bulk crystals in HSE06, plus any spin–orbit shift from r²SCAN in VASP, lined up by the atoms' potentials in each slab's middle, and followed to the interface along any field there.", "check_against_measurements": {"summary": "The valence offsets were compared with published measurements on 103 pairs, whatever face was measured, and the conduction offsets on 40, many of them derived from measured gaps. They were 0.91 and 0.93 eV off (root mean square). Half of the valence offsets were within 0.38 eV, but 19 missed by over 1 eV, and the worst by 3.9 eV. Sorted afterwards, those with a face that is said to be made neutral by a partly filled plane, or with a warning of a field, did no better than predicting no change, and those with a gap of over 6 eV were about 1.2 eV off. The work and the dipole are unchecked. About a fifth of the library was added after this comparison: most of its magnets, ordered alloys and semimetals, every crystal of over 24 atoms, and those with Pr, Nd or a noble gas.", "properties": {"valence offset": {"bar": "missed, with a mean error in a change of 0.92 eV, against a bar of 0.35 and 1.76 for predicting no change", "least_change_taken_as_resolved": "0.95 eV"}, "conduction offset": {"bar": "missed, with a mean error in a change of 0.70 eV, against a bar of 0.35 and 1.42 for predicting no change", "least_change_taken_as_resolved": "0.95 eV"}}}, "known_limit": "Where our DFT code holds a lanthanide's 4f shell in the core, it uses pslibrary's PAW files with an added f projector. That projector was set by agreement with VASP, so a repeat in VASP isn't wholly independent.", "warnings": ["The 4f electrons of Dy are held in the core, as for a trivalent atom, by pslibrary's PAW files with an added f projector that was set by agreement with VASP.", "Nothing tests how far the two crystals would react in time, or whether this interface could be grown. Other faces, endings or oxygen contents can give very different values."], "caution": "Some of these results are doubtful; see the notes after them.", "substrate": {"formula": "OsSb2", "space_group": "Pnnm", "lattice_lengths_A": [5.95, 6.703, 3.226], "face": "(010)", "cells_in_the_ending": 1, "outer_planes_before_relaxing": "Sb, Os at 0.9 Å, Sb at 1.9 Å", "on_the_relaxed_bare_face": "each element's outermost atom lies at a depth of 0.0 Å for Sb and 1.2 Å for Os", "hse06_gap_eV": 0.88, "r2scan_rvv10_gap_without_spin_orbit_coupling_eV": 0.51, "spin_orbit_coupling_included": true, "bare_ionisation_energy_eV": 5.51, "bare_electron_affinity_eV": 4.63}, "film": {"formula": "DyCl3", "space_group": "Cmcm", "lattice_lengths_A": [3.777, 11.799, 8.463], "face": "(001)", "cells_in_the_ending": 1, "outer_planes_before_relaxing": "Cl, DyCl at 1.6 Å", "on_the_relaxed_bare_face": "each element's outermost atom lies at a depth of 0.0 Å for Cl and 1.6 Å for Dy", "note": "The lattice lengths are the unstrained crystal's, and the bare levels the strained film's.", "hse06_gap_eV": 4.78, "r2scan_rvv10_gap_without_spin_orbit_coupling_eV": 3.98, "spin_orbit_coupling_included": true, "bare_ionisation_energy_eV": 8.62, "bare_electron_affinity_eV": 3.83}, "fit": "5 cells of DyCl₃(001) on 6 of OsSb₂(010), with [510] along [103], in 115.2 Å² and 226 atoms; the film is strained by +2.5% and +0.9% in the plane and −1.1% along its normal", "values": {"valence_offset_eV": -2.81, "conduction_offset_eV": 1.09, "work_of_separation_J_per_m2": 0.48, "shortest_distance_across_A": 2.55, "interface_dipole_eV": 0.3, "alignment": "straddling (type I), with the lower conduction edge in OsSb₂ and the higher valence edge in OsSb₂"}, "standard_errors": {}, "definitions": {"valence_offset_eV": "The film's valence edge less the substrate's.", "conduction_offset_eV": "The film's conduction edge less the substrate's.", "work_of_separation_J_per_m2": "The energy to part the interface into two relaxed slabs, with the film still strained.", "shortest_distance_across_A": "The shortest distance between an atom of the substrate and one of the film.", "interface_dipole_eV": "How far joining raises the film's levels against the substrate's, from where a common vacuum level puts them."}, "search": ["the learned potential PET-MAD, with D3's dispersion, relaxed 32 placings, and has a work of separation of 0.51 J/m² for this one", "OsSb₂ ends, before relaxing and in one cell of its face, in Sb, Os at 0.9 Å, Sb at 1.9 Å", "DyCl₃ ends, before relaxing and in one cell of its face, in Cl, DyCl at 1.6 Å", "the potential has no spin, and was given Y in place of Dy"], "other_endings": [], "bonding": "shortest distance across 2.55 Å (Cl–Os, the film's atom first); contacts within 1.17 times their covalent radii and 0.7 Å of both atoms' shortest: Cl–Os 4.3 per nm² at 2.55–2.71 Å, Dy–Sb 5.2 per nm² at 3.35–3.61 Å", "structure": {"cell_A": [[9.677, 5.95, 0.0], [-9.677, 5.95, 0.0], [0.0, 0.0, 57.6]], "symbols": "Sb Os Sb Sb Os Sb Sb Os Sb Sb Os Sb Sb Os Sb Sb Os Sb Sb Os Sb Sb Os Sb Sb Os Sb Sb Os Sb Sb Os Sb Sb Os Sb Sb Os Sb Sb Os Sb Sb Os Sb Sb Os Sb Sb Os Sb Sb Os Sb Sb Os Sb Sb Os Sb Sb Os Sb Sb Os Sb Sb Os Sb Sb Os Sb Sb Os Sb Sb Os Sb Sb Os Sb Sb Os Sb Sb Os Sb Sb Os Sb Sb Os Sb Sb Os Sb Sb Os Sb Sb Os Sb Sb Os Sb Sb Os Sb Sb Os Sb Sb Os Sb Sb Os Sb Sb Os Sb Sb Os Sb Sb Os Sb Cl Dy Cl Cl Cl Dy Cl Cl Cl Dy Cl Cl Cl Dy Cl Cl Cl Dy Cl Cl Cl Dy Cl Cl Cl Dy Cl Cl Cl Dy Cl Cl Cl Dy Cl Cl Cl Dy Cl Cl Cl Dy Cl Cl Cl Dy Cl Cl Cl Dy Cl Cl Cl Dy Cl Cl Cl Dy Cl Cl Cl Dy Cl Cl Cl Dy Cl Cl Cl Dy Cl Cl Cl Dy Cl Cl Cl Dy Cl Cl Cl Dy Cl Cl Cl Dy Cl Cl Cl Dy Cl Cl Cl Dy Cl Cl Cl Dy Cl Cl", "substrate_atoms": 126, "positions_from_the_learned_potential_A": [[4.83, 4.15, 7.02], [-6.45, 5.86, 8.25], [-4.84, 7.85, 8.97], [3.22, 4.85, 10.55], [-4.84, 8.91, 11.45], [-6.45, 7.03, 12.41], [4.84, 4.05, 13.86], [-6.45, 5.95, 14.81], [-4.84, 7.85, 15.76], [3.23, 4.87, 17.21], [-4.84, 8.93, 18.16], [-6.45, 7.03, 19.11], [4.84, 4.05, 20.56], [-6.45, 5.95, 21.51], [-4.84, 7.85, 22.46], [3.23, 4.87, 23.92], [4.83, 2.98, 24.86], [-6.47, 7.05, 25.81], [4.83, 4.04, 27.28], [-6.44, 6.03, 28.17], [-4.82, 7.89, 29.2], [-1.62, 10.1, 7.02], [-3.23, 5.86, 8.25], [-1.61, 7.85, 8.97], [6.45, 4.85, 10.55], [-1.62, 8.91, 11.45], [-3.23, 7.03, 12.41], [-1.61, 10.0, 13.86], [-3.23, 5.95, 14.81], [-1.61, 7.85, 15.76], [6.45, 4.87, 17.21], [-1.61, 8.93, 18.16], [-3.23, 7.03, 19.11], [-1.61, 10.0, 20.56], [-3.23, 5.95, 21.51], [-1.61, 7.85, 22.46], [6.45, 4.87, 23.92], [-1.6, 8.94, 24.86], [-3.22, 7.06, 25.76], [-1.6, 9.99, 27.28], [-3.22, 6.09, 28.07], [-1.62, 7.89, 29.19], [1.61, 4.15, 7.02], [-0.0, 11.81, 8.25], [1.61, 1.9, 8.97], [-0.0, 4.85, 10.55], [1.61, 2.96, 11.45], [-0.0, 1.08, 12.41], [1.61, 4.05, 13.86], [0.0, 0.0, 14.81], [1.61, 1.9, 15.76], [0.0, 4.87, 17.21], [1.61, 2.98, 18.16], [-0.0, 1.08, 19.11], [1.61, 4.05, 20.56], [0.0, 0.0, 21.51], [1.61, 1.9, 22.46], [0.0, 4.87, 23.92], [1.6, 2.98, 24.87], [-0.01, 1.09, 25.82], [1.59, 4.07, 27.29], [-0.01, 0.04, 28.18], [1.55, 1.93, 29.18], [1.61, 10.1, 7.02], [-0.0, 5.86, 8.25], [1.61, 7.85, 8.97], [-0.0, 10.8, 10.55], [1.61, 8.91, 11.45], [-0.0, 7.03, 12.41], [1.61, 10.0, 13.86], [0.0, 5.95, 14.81], [1.61, 7.85, 15.76], [-0.0, 10.82, 17.21], [1.61, 8.93, 18.16], [-0.0, 7.03, 19.11], [1.61, 10.0, 20.56], [0.0, 5.95, 21.51], [1.61, 7.85, 22.46], [-0.0, 10.82, 23.92], [1.62, 8.94, 24.87], [0.02, 7.05, 25.81], [1.63, 10.02, 27.29], [-0.01, 6.02, 28.18], [1.68, 7.88, 29.18], [-4.84, 4.15, 7.02], [3.22, 5.86, 8.25], [4.84, 7.85, 8.97], [-6.45, 4.85, 10.55], [4.84, 8.91, 11.45], [3.23, 7.03, 12.41], [-4.84, 4.05, 13.86], [3.23, 5.95, 14.81], [4.84, 7.85, 15.76], [-6.45, 4.87, 17.21], [4.84, 8.93, 18.16], [3.23, 7.03, 19.11], [-4.84, 4.05, 20.56], [3.23, 5.95, 21.51], [4.84, 7.85, 22.46], [-6.45, 4.87, 23.92], [-4.84, 2.98, 24.87], [3.24, 7.04, 25.82], [-4.81, 4.11, 27.26], [3.23, 5.99, 28.17], [4.9, 7.89, 29.12], [-1.62, 4.15, 7.02], [6.45, 5.86, 8.25], [-1.61, 1.9, 8.97], [-3.23, 4.85, 10.55], [-1.62, 2.96, 11.45], [6.45, 7.03, 12.41], [-1.61, 4.05, 13.86], [6.45, 5.95, 14.81], [-1.61, 1.9, 15.76], [-3.23, 4.87, 17.21], [-1.61, 2.98, 18.16], [6.45, 7.03, 19.11], [-1.61, 4.05, 20.56], [6.45, 5.95, 21.51], [-1.61, 1.9, 22.46], [-3.23, 4.87, 23.92], [-1.62, 2.98, 24.87], [6.45, 7.03, 25.8], [-1.64, 4.1, 27.26], [6.45, 5.96, 28.14], [-1.69, 1.93, 29.14], [-1.22, 4.56, 50.58], [0.72, 3.59, 48.93], [-1.22, 1.71, 49.06], [-1.21, 4.87, 47.4], [0.72, 2.46, 46.29], [-1.22, 3.77, 44.75], [0.72, 5.59, 44.75], [0.72, 2.46, 43.21], [-1.22, 4.86, 42.1], [0.72, 3.54, 40.56], [-1.22, 1.72, 40.56], [-1.22, 4.86, 39.02], [0.72, 2.45, 37.91], [-1.22, 3.77, 36.37], [0.72, 5.59, 36.37], [0.74, 2.48, 34.86], [-1.32, 4.67, 33.46], [0.86, 3.44, 32.14], [-1.01, 1.5, 32.36], [-0.37, 4.96, 30.42], [2.66, 4.56, 50.58], [4.59, 3.59, 48.93], [2.66, 1.71, 49.06], [2.66, 4.87, 47.4], [-5.09, 8.41, 46.29], [2.65, 3.77, 44.75], [4.59, 5.59, 44.75], [-5.09, 8.41, 43.21], [2.66, 4.86, 42.1], [4.59, 3.54, 40.56], [2.66, 1.72, 40.56], [2.66, 4.86, 39.02], [-5.09, 8.4, 37.91], [2.65, 3.77, 36.37], [4.59, 5.59, 36.37], [-5.07, 8.43, 34.87], [2.65, 4.84, 33.64], [4.65, 3.53, 32.18], [-6.89, 7.61, 32.33], [3.02, 4.85, 30.5], [-5.09, 4.56, 50.58], [-3.15, 3.59, 48.93], [4.59, 7.66, 49.06], [-5.09, 4.87, 47.4], [-3.15, 2.46, 46.29], [-5.09, 3.77, 44.75], [-3.15, 5.59, 44.75], [-3.15, 2.46, 43.21], [-5.09, 4.86, 42.1], [-3.15, 3.54, 40.56], [4.59, 7.67, 40.56], [-5.09, 4.86, 39.02], [-3.15, 2.45, 37.91], [-5.09, 3.77, 36.37], [-3.15, 5.59, 36.37], [-3.15, 2.34, 34.88], [-4.99, 4.65, 33.42], [-3.14, 3.01, 32.22], [4.42, 7.42, 32.37], [-6.09, 4.98, 30.42], [6.53, 4.56, 50.58], [-1.22, 9.54, 48.93], [-3.15, 7.66, 49.06], [6.53, 4.87, 47.4], [-1.22, 8.41, 46.29], [-3.15, 9.72, 44.75], [8.46, 5.59, 44.75], [-1.22, 8.41, 43.21], [6.53, 4.86, 42.1], [-1.22, 9.49, 40.56], [-3.15, 7.67, 40.56], [6.53, 4.86, 39.02], [-1.22, 8.4, 37.91], [-3.15, 9.72, 36.37], [8.46, 5.59, 36.37], [-1.25, 8.43, 34.87], [6.53, 4.88, 33.67], [-1.32, 9.45, 32.17], [-3.18, 7.6, 32.3], [6.47, 4.86, 30.54], [0.72, 10.51, 50.58], [2.65, 9.54, 48.93], [0.72, 7.66, 49.06], [0.72, 10.82, 47.4], [2.65, 8.41, 46.29], [0.72, 9.72, 44.75], [-7.02, 5.59, 44.75], [2.65, 8.41, 43.21], [0.72, 10.81, 42.1], [2.66, 9.49, 40.56], [0.72, 7.67, 40.56], [0.72, 10.81, 39.02], [2.65, 8.4, 37.91], [0.72, 9.72, 36.37], [-7.02, 5.59, 36.37], [2.64, 8.42, 34.86], [0.73, 10.76, 33.61], [2.5, 9.33, 32.14], [0.55, 7.58, 32.34], [0.22, 10.81, 30.48]], "relaxed_positions_A": [[4.83, 4.15, 7.02], [-6.45, 5.86, 8.25], [-4.84, 7.85, 8.97], [3.22, 4.85, 10.55], [-4.84, 8.91, 11.45], [-6.45, 7.03, 12.41], [4.84, 4.05, 13.86], [-6.45, 5.95, 14.81], [-4.84, 7.85, 15.76], [3.23, 4.87, 17.21], [-4.84, 8.93, 18.16], [-6.45, 7.03, 19.11], [4.84, 4.05, 20.56], [-6.45, 5.95, 21.51], [-4.84, 7.85, 22.46], [3.23, 4.87, 23.92], [4.83, 2.98, 24.86], [-6.47, 7.05, 25.81], [4.83, 4.04, 27.27], [-6.44, 6.03, 28.16], [-4.85, 7.89, 29.22], [-1.62, 10.1, 7.02], [-3.23, 5.86, 8.25], [-1.61, 7.85, 8.97], [6.45, 4.85, 10.55], [-1.62, 8.91, 11.45], [-3.23, 7.03, 12.41], [-1.61, 10.0, 13.86], [-3.23, 5.95, 14.81], [-1.61, 7.85, 15.76], [6.45, 4.87, 17.21], [-1.61, 8.93, 18.16], [-3.23, 7.03, 19.11], [-1.61, 10.0, 20.56], [-3.23, 5.95, 21.51], [-1.61, 7.85, 22.46], [6.45, 4.87, 23.92], [-1.6, 8.93, 24.86], [-3.22, 7.06, 25.78], [-1.6, 9.99, 27.28], [-3.22, 6.08, 28.1], [-1.58, 7.89, 29.22], [1.61, 4.15, 7.02], [-0.0, 11.81, 8.25], [1.61, 1.9, 8.97], [-0.0, 4.85, 10.55], [1.61, 2.96, 11.45], [0.0, 1.08, 12.41], [1.61, 4.05, 13.86], [0.0, 0.0, 14.81], [1.61, 1.9, 15.76], [0.0, 4.87, 17.21], [1.61, 2.98, 18.16], [0.0, 1.08, 19.11], [1.61, 4.05, 20.56], [0.0, 0.0, 21.51], [1.61, 1.9, 22.46], [0.0, 4.87, 23.92], [1.6, 2.98, 24.87], [-0.01, 1.09, 25.82], [1.6, 4.06, 27.29], [-0.01, 0.04, 28.16], [1.54, 1.92, 29.21], [1.61, 10.1, 7.02], [-0.0, 5.86, 8.25], [1.61, 7.85, 8.97], [-0.0, 10.8, 10.55], [1.61, 8.91, 11.45], [0.0, 7.03, 12.41], [1.61, 10.0, 13.86], [0.0, 5.95, 14.81], [1.61, 7.85, 15.76], [0.0, 10.82, 17.21], [1.61, 8.93, 18.16], [0.0, 7.03, 19.11], [1.61, 10.0, 20.56], [0.0, 5.95, 21.51], [1.61, 7.85, 22.46], [0.0, 10.82, 23.92], [1.62, 8.93, 24.87], [0.02, 7.05, 25.82], [1.63, 10.02, 27.28], [-0.0, 6.03, 28.16], [1.7, 7.87, 29.2], [-4.84, 4.15, 7.02], [3.22, 5.86, 8.25], [4.84, 7.85, 8.97], [-6.45, 4.85, 10.55], [4.84, 8.91, 11.45], [3.23, 7.03, 12.41], [-4.84, 4.05, 13.86], [3.23, 5.95, 14.81], [4.84, 7.85, 15.76], [-6.45, 4.87, 17.21], [4.84, 8.93, 18.16], [3.23, 7.03, 19.11], [-4.84, 4.05, 20.56], [3.23, 5.95, 21.51], [4.84, 7.85, 22.46], [-6.45, 4.87, 23.92], [-4.83, 2.99, 24.86], [3.24, 7.04, 25.82], [-4.82, 4.1, 27.25], [3.24, 5.99, 28.15], [4.91, 7.86, 29.14], [-1.62, 4.15, 7.02], [6.45, 5.86, 8.25], [-1.61, 1.9, 8.97], [-3.23, 4.85, 10.55], [-1.62, 2.96, 11.45], [6.45, 7.03, 12.41], [-1.61, 4.05, 13.86], [6.45, 5.95, 14.81], [-1.61, 1.9, 15.76], [-3.23, 4.87, 17.21], [-1.61, 2.98, 18.16], [6.45, 7.03, 19.11], [-1.61, 4.05, 20.56], [6.45, 5.95, 21.51], [-1.61, 1.9, 22.46], [-3.23, 4.87, 23.92], [-1.62, 2.99, 24.86], [6.45, 7.03, 25.79], [-1.62, 4.1, 27.26], [6.45, 5.95, 28.1], [-1.69, 1.91, 29.16], [-1.23, 4.53, 50.57], [0.71, 3.56, 48.91], [-1.23, 1.68, 49.04], [-1.23, 4.84, 47.38], [0.71, 2.43, 46.28], [-1.23, 3.74, 44.73], [0.71, 5.56, 44.73], [0.71, 2.42, 43.19], [-1.23, 4.83, 42.08], [0.71, 3.51, 40.54], [-1.23, 1.69, 40.54], [-1.23, 4.83, 39.0], [0.71, 2.42, 37.89], [-1.23, 3.74, 36.35], [0.71, 5.56, 36.36], [0.74, 2.45, 34.86], [-1.33, 4.63, 33.49], [0.87, 3.41, 32.15], [-1.02, 1.48, 32.4], [-0.4, 4.92, 30.44], [2.64, 4.53, 50.57], [4.58, 3.56, 48.91], [2.64, 1.68, 49.04], [2.65, 4.84, 47.38], [-5.1, 8.38, 46.28], [2.64, 3.74, 44.73], [4.58, 5.56, 44.73], [-5.1, 8.37, 43.19], [2.65, 4.83, 42.08], [4.58, 3.51, 40.54], [2.64, 1.69, 40.54], [2.64, 4.83, 39.0], [-5.1, 8.37, 37.89], [2.64, 3.74, 36.35], [4.58, 5.56, 36.36], [-5.07, 8.4, 34.86], [2.64, 4.8, 33.68], [4.64, 3.5, 32.18], [-6.88, 7.58, 32.35], [3.0, 4.82, 30.54], [-5.1, 4.53, 50.57], [-3.16, 3.56, 48.91], [4.58, 7.63, 49.04], [-5.1, 4.84, 47.38], [-3.16, 2.43, 46.28], [-5.1, 3.74, 44.73], [-3.16, 5.56, 44.73], [-3.16, 2.42, 43.19], [-5.1, 4.83, 42.08], [-3.16, 3.51, 40.54], [4.58, 7.64, 40.54], [-5.1, 4.83, 39.0], [-3.16, 2.42, 37.89], [-5.1, 3.74, 36.35], [-3.16, 5.56, 36.36], [-3.16, 2.31, 34.87], [-5.0, 4.62, 33.46], [-3.15, 2.99, 32.18], [4.41, 7.4, 32.42], [-6.05, 4.95, 30.44], [6.52, 4.53, 50.57], [-1.23, 9.51, 48.91], [-3.16, 7.63, 49.04], [6.52, 4.84, 47.38], [-1.23, 8.38, 46.28], [-3.16, 9.69, 44.73], [8.45, 5.56, 44.73], [-1.23, 8.37, 43.19], [6.52, 4.83, 42.08], [-1.23, 9.46, 40.54], [-3.16, 7.64, 40.54], [6.52, 4.83, 39.0], [-1.23, 8.37, 37.89], [-3.16, 9.69, 36.35], [8.45, 5.56, 36.36], [-1.26, 8.4, 34.86], [6.52, 4.84, 33.7], [-1.33, 9.43, 32.18], [-3.19, 7.56, 32.32], [6.47, 4.84, 30.57], [0.71, 10.48, 50.57], [2.64, 9.51, 48.91], [0.71, 7.63, 49.04], [0.71, 10.79, 47.38], [2.64, 8.38, 46.28], [0.71, 9.69, 44.73], [-7.03, 5.56, 44.73], [2.64, 8.37, 43.19], [0.71, 10.78, 42.08], [2.65, 9.46, 40.54], [0.71, 7.64, 40.54], [0.71, 10.78, 39.0], [2.64, 8.37, 37.89], [0.71, 9.69, 36.35], [-7.03, 5.56, 36.36], [2.62, 8.39, 34.86], [0.72, 10.73, 33.65], [2.48, 9.31, 32.15], [0.52, 7.55, 32.35], [0.24, 10.77, 30.52]], "largest_force_eV_per_A": 0.056}, "notes_on_the_results": {"warnings": ["The crystals have begun to react or mix, and the values include that. These atoms have lost at least half of their shortest bonds to their own crystal, and are bonded to the other: 2 Cl of DyCl₃ (from Dy to Os)."]}, "run_times": ["structure search with the learned potential PET-MAD and D3 (226 atoms): 307 s on 16 vCPUs (AMD EPYC).", "r²SCAN+rVV10 potentials and edges of a bulk crystal in our DFT code, 2 runs (6 to 8 atoms): 4 to 7 s each on 16 vCPUs (AMD EPYC).", "HSE06 band edges of a bulk crystal in our DFT code (6 atoms): 11 s on 16 vCPUs (AMD EPYC).", "HSE06 band edges of a bulk crystal in our DFT code (8 atoms): 21 s on 16 vCPUs (AMD EPYC).", "r²SCAN+rVV10 relaxation of a slab in our DFT code, 3 runs (100 to 226 atoms): 75 to 1,060 s each on 16 vCPUs (AMD EPYC, Intel Xeon).", "r²SCAN+rVV10 single point of a slab in our DFT code, 3 runs (100 to 226 atoms): 64 to 350 s each on 16 vCPUs (Intel Xeon)."]}